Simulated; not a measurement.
{"property": "nucleation of a metal on a surface: a small cluster, flat against heaped", "metal": "Au", "atoms": 5, "substrate": "bare Ge(100), with buckled dimers (p(2×2))", "series": ["Au clusters on bare Ge(100), with buckled dimers (p(2×2)), by the number of atoms", "Clusters of 5 atoms on bare Ge(100), with buckled dimers (p(2×2)), by the metal", "Clusters of 5 Au atoms, by the substrate"], "slab": "The slab was cut from the bulk crystal, with 7 atomic layers and an H-capped back. The lowest 2 layers and their H are held. Its cell has 72 atoms. The p(2×2) buckling stands in for the real face's closely related c(4×2).", "method": "Plane-wave PAW DFT, with a dipole correction, a 2×2 k-mesh shifted off Γ and 0.03 eV of Gaussian smearing, from which the energies are extrapolated to none. r²SCAN+rVV10 (cutoff 510 eV) chose the structures. PBEsol (510 eV) and rev-vdW-DF2 (510 eV) relaxed those again wherever they give a value, with no wider search. All are on r²SCAN+rVV10's lattice. In the DFT code each final energy had a search for lower electronic states with collinear spins, which doesn't try every magnetic order. There is no spin–orbit, zero-point or thermal term, and no vibrations were calculated. The free atom is in each method's lowest state, which needn't be the real atom's.", "search": "The learned potentials PET-MAD-S v1.6.0 and PET-OMat-S v1.0.0 (with D3) and a third one relaxed 490 random, grown and altered starts, and any that split or came within 4.3 Å of its periodic image was dropped. r²SCAN+rVV10 at 450 eV on a 1×1 k-mesh shifted off Γ began to relax 29 of their low structures, and went on with 7, of which 4 had the full settings. A potential also chose some of the relaxations' steps, but every structure here ends on DFT's own forces (at most 0.06 eV/Å, or 0.08 in the other relaxed methods). In PBEsol and rev-vdW-DF2 the lone adatom is a lower one, at another site or spin than the one that is printed, from a separate search for its diffusion in the same cell. The clusters had no such search, so that is left out of the agreement on the binding's sign.", "definitions": "A cluster is heaped if an atom sits on top of others, or stands over 1.2 Å above one and clearly further from the slab, so an upright one counts. Any other is called flat, and can be tilted, puckered or even three-dimensional. Either may be a saddle. One under which a bond of the slab has parted counts apart, as reacted. Reactions, alloying and defects weren't searched for. But for their difference, the energies are of the lower of flat and heaped, and a positive binding is a gain.", "known_errors": "This method missed our own marks against measurements. In r²SCAN+rVV10, dimers' binding on metals had a median error of 47% (0.09 eV; always guessing the measured median gives 34%), too strong in 6 of 14, with the right sign in 10 of 11 changes over 0.1 eV. Lone atoms' binding, nearly all on metals, had a median error of 26% (0.53 eV; always guessing the measured median gives 15%), too strong in 21 of 26, with the right sign in 48 of 62 changes over 0.1 eV. Whether the flat cluster of six is the lower gave the observed wetting in 50 of 59 pairs, and wrongly said 'wets' in 9 and 'does not wet' in 0, while guessing that metals alone are wetted gets 50. No nitride, silica or passivated face was among these. A search of twice the effort from another seed, on 25 random pairs of this sort, ended over 0.1 eV lower for 8 of 129 structures and as much higher for 1 (by at most 1.2 eV, or 11% of that one's binding against free atoms). It found 6 forms that the first hadn't, and missed 3. With a denser mesh (and a metal one layer thicker) or a wider sheet, the binding per atom of 12 clusters of four against free atoms moved by at most 0.09 eV (2%). Heaped less flat moved by at most 0.11 eV (10% of its mean size), but for one case whose new search missed the lowest heap, by 2.0 eV.", "doubts": ["Some of these results are doubtful; see the notes after them."], "energies_eV": {"heaped less flat, for the whole cluster (positive if flat is lower)": {"r²SCAN+rVV10": 0.36, "PBEsol": 0.69}, "binding per atom, against lone adatoms": {"r²SCAN+rVV10": 0.28, "PBEsol": 0.23}, "binding of the last atom, against a lone adatom": {"r²SCAN+rVV10": 0.55, "PBEsol": 0.48}, "energy per atom over the bulk metal": {"r²SCAN+rVV10": 0.41, "PBEsol": 0.34}, "binding per atom, against free atoms": {"r²SCAN+rVV10": 3.41, "PBEsol": 3.39}, "binding against two clusters, of 3 and 2 atoms": {"r²SCAN+rVV10": 0.72, "PBEsol": 1.09}}, "agreement_on_the_sign": {"heaped less flat, for the whole cluster (positive if flat is lower)": "all 2 methods agree"}, "changes_of_form": ["In rev-vdW-DF2 the flat cluster reacted with the surface."], "reacted_over_the_lowest_intact_in_r²SCAN+rVV10_eV": -0.58, "structures_in_r²SCAN+rVV10": {"surface_cell_ang": [[11.31, 0.0], [0.0, 11.31]], "flat": {"shape": "planar", "raised_atoms": 0, "distances_between_neighbours_ang": [2.68, 2.7, 2.76, 2.77, 2.83, 2.9], "each_atom's_nearest_in_the_slab_ang": ["Ge 2.58, Ge 2.65, Ge 2.75", "Ge 2.49", "Ge 2.54, Ge 2.54", "Ge 2.44", "Ge 2.41"], "heights_over_the_clean_slab's_highest_atom_but_H_ang": [0.9, 0.94, 0.73, 1.14, 1.29], "largest_move_of_a_slab_atom_but_H_ang": 0.94, "bader_charge_e": -1.14, "atoms'_Hirshfeld_moments_muB": [0.0, 0.0, 0.0, 0.0, 0.0], "moment_of_the_cell_muB": 0.0, "work_function_eV": 4.9, "binding_within_the_cluster_lifted_off_and_frozen_eV": 8.01, "binding_of_that_frozen_cluster_to_the_slab_eV": 9.05, "distance_to_its_periodic_image_ang": 7.1, "atoms_from_its_middle_ang": ["Au -2.01 -0.23 -0.10", "Au 0.26 1.57 -0.06", "Au 2.81 2.62 -0.27", "Au -1.63 -2.87 0.14", "Au 0.57 -1.10 0.29"], "nearest_slab_atoms_ang": ["Ge 2.10 -1.84 -1.43", "Ge -0.62 -4.71 -1.09", "Ge -1.61 1.89 -1.66", "Ge 4.73 1.12 -1.00", "Ge 1.29 4.49 -1.07", "Ge -4.38 -0.81 -0.94", "Ge -2.74 -0.05 -2.75", "Ge 0.30 2.99 -2.78"]}, "heaped": {"shape": "three-dimensional", "raised_atoms": 1, "distances_between_neighbours_ang": [2.71, 2.72, 2.72, 2.76, 2.78, 2.81, 2.82, 2.82], "each_atom's_nearest_in_the_slab_ang": ["Ge 2.39", "Ge 2.38", "Ge 2.38", "Ge 2.38", "Ge 5.03"], "heights_over_the_clean_slab's_highest_atom_but_H_ang": [1.57, 1.59, 1.61, 1.61, 3.46], "largest_move_of_a_slab_atom_but_H_ang": 1.02, "bader_charge_e": -0.99, "atoms'_Hirshfeld_moments_muB": [0.0, 0.0, 0.0, 0.0, 0.0], "moment_of_the_cell_muB": 1.0, "highest_filled_and_lowest_empty_level_on_the_mesh_from_the_vacuum_eV": [-5.0, -4.41], "binding_within_the_cluster_lifted_off_and_frozen_eV": 8.23, "binding_of_that_frozen_cluster_to_the_slab_eV": 8.47, "distance_to_its_periodic_image_ang": 7.3, "atoms_from_its_middle_ang": ["Au -0.03 -1.99 -0.40", "Au 1.98 -0.01 -0.38", "Au 0.00 2.00 -0.36", "Au -1.97 -0.01 -0.36", "Au 0.02 0.01 1.50"], "nearest_slab_atoms_ang": ["Ge -3.26 0.51 -2.29", "Ge 3.24 -0.41 -2.35", "Ge -0.35 3.23 -2.37", "Ge 0.64 -3.37 -2.23"]}, "reacted": {"shape": "planar", "distances_between_neighbours_ang": [2.71, 2.75, 2.77, 2.84, 3.03, 3.35], "each_atom's_nearest_in_the_slab_ang": ["Ge 2.46, Ge 2.53", "Ge 2.44, Ge 2.45", "Ge 2.41, Ge 2.47", "Ge 2.45, Ge 2.54", "Ge 2.64, Ge 2.69"], "heights_over_the_clean_slab's_highest_atom_but_H_ang": [0.77, 0.95, 0.96, 0.82, 1.5], "slab_bonds_parted": {"Ge–Ge": 2}, "largest_move_of_a_slab_atom_but_H_ang": 1.43, "bader_charge_e": -1.49, "atoms'_Hirshfeld_moments_muB": [0.0, 0.0, 0.1, 0.0, 0.0], "moment_of_the_cell_muB": 1.0, "highest_filled_and_lowest_empty_level_on_the_mesh_from_the_vacuum_eV": [-5.0, -4.8], "distance_to_its_periodic_image_ang": 6.0, "atoms_from_its_middle_ang": ["Au 2.71 -0.32 -0.23", "Au -0.51 2.64 -0.05", "Au -2.60 0.44 -0.04", "Au 0.34 -2.69 -0.18", "Au 0.06 -0.08 0.50"], "nearest_slab_atoms_ang": ["Ge -4.32 1.53 -1.33", "Ge -1.72 4.55 -0.98", "Ge 1.25 1.46 -1.28", "Ge 1.54 -4.36 -1.51", "Ge 4.46 -1.69 -1.28", "Ge -1.45 -1.31 -1.35", "Ge -0.16 0.17 -2.82"]}}, "lone_adatom": {"binding_against_the_free_atom_eV": {"r²SCAN+rVV10": 3.13, "PBEsol": 3.16, "rev-vdW-DF2": 2.93}, "in_r²SCAN+rVV10": {"each_atom's_nearest_in_the_slab_ang": ["Ge 2.45, Ge 2.51"], "heights_over_the_clean_slab's_highest_atom_but_H_ang": [0.64], "largest_move_of_a_slab_atom_but_H_ang": 0.87, "bader_charge_e": -0.33, "atoms'_Hirshfeld_moments_muB": [0.0], "moment_of_the_cell_muB": 1.0, "highest_filled_and_lowest_empty_level_on_the_mesh_from_the_vacuum_eV": [-5.05, -4.57]}}, "free_atom's_unpaired_electrons": {"r²SCAN+rVV10": 1.0, "PBEsol": 1.0, "rev-vdW-DF2": 1.0, "HSE06+D3(BJ)": 1.0}, "bulk_metal_cohesive_energy_eV": {"r²SCAN+rVV10": 3.82, "PBEsol": 3.73, "rev-vdW-DF2": 3.37}, "clean_slab_in_r²SCAN+rVV10": {"band_edges_from_the_vacuum_on_a_2x2_mesh_through_Gamma_eV": [-4.95, -4.65]}, "other_runs": "Those of the lone adatom, the clean slab and the other references are in this pair's record of two atoms, and each smaller cluster's in its own.", "notes_on_the_results": {"doubts": ["Under the lone adatom, a slab atom over 4.5 Å away moved by 0.5 Å, so its energy may include a change of the surface itself.", "Under the flat cluster, a slab atom over 4.5 Å away moved by 0.8 Å, so its energy may include a change of the surface itself.", "With 3, 4 and 5 Au a reacted structure lies lower in r²SCAN+rVV10, so the intact ones that the energies use are only metastable."]}, "run_times": ["relaxations with a learned potential, and not DFT, 5 runs (77 atoms): 1 to 13 s each on one shared H100.", "search for a cluster's structures on the learned potential PET-MAD-S v1.6.0 (77 atoms): 358 s on 8 vCPUs (AMD EPYC).", "search for a cluster's structures on the learned potential PET-OMat-S v1.0.0 (77 atoms): 312 s on 8 vCPUs (Intel Xeon).", "r²SCAN+rVV10 points of a first look at a cluster, in the DFT code, 12 runs (77 atoms): 128 to 260 s each on 8 vCPUs (AMD EPYC 9755, Intel Xeon).", "r²SCAN+rVV10 points of a first look at a cluster (first steps chosen on PET-MAD-S v1.6.0, corrected to them), in the DFT code, 7 runs (77 atoms): 172 to 382 s each on 8 vCPUs (AMD EPYC, Intel Xeon).", "r²SCAN+rVV10 points of a first look at a cluster (first steps chosen on PET-OMat-S v1.0.0, corrected to them), in the DFT code, 10 runs (77 atoms): 140 to 452 s each on 8 vCPUs (AMD EPYC, AMD EPYC 9755, Intel Xeon).", "r²SCAN+rVV10 points that relax a cluster (first steps chosen on PET-OMat-S v1.0.0, corrected to them), in the DFT code, 4 runs (77 atoms): 68 to 924 s each on 8 vCPUs (AMD EPYC, Intel Xeon).", "r²SCAN+rVV10 points that relax a cluster (first steps chosen on PET-MAD-S v1.6.0, corrected to them), in the DFT code, 3 runs (77 atoms): 182 to 336 s each on 8 vCPUs (AMD EPYC 9755, Intel Xeon).", "r²SCAN+rVV10 points that relax a cluster, with the search for lower states (first steps chosen on PET-OMat-S v1.0.0, corrected to them), in the DFT code, 3 runs (77 atoms): 524 to 2,057 s each on 16 vCPUs (Intel Xeon).", "r²SCAN+rVV10 points that relax a cluster, with the search for lower states (first steps chosen on PET-MAD-S v1.6.0, corrected to them), in the DFT code (77 atoms): 323 s on 16 vCPUs (AMD EPYC).", "PBEsol points that relax a cluster, with the search for lower states (first steps chosen on PET-OMat-S v1.0.0, corrected to them), in the DFT code (77 atoms): 218 s on 16 vCPUs (AMD EPYC).", "rev-vdW-DF2 points that relax a cluster, with the search for lower states (first steps chosen on PET-OMat-S v1.0.0, corrected to them), in the DFT code (77 atoms): 1,268 s on 16 vCPUs (Intel Xeon).", "r²SCAN+rVV10 single points of a cluster lifted off its slab, with the search for lower states, in the DFT code, 2 runs (5 atoms): 88 to 142 s each on 8 vCPUs (AMD EPYC).", "PBEsol points that relax a cluster, with the search for lower states (first steps chosen on PET-MAD-S v1.6.0, corrected to them), in the DFT code (77 atoms): 288 s on 16 vCPUs (AMD EPYC).", "rev-vdW-DF2 points that relax a cluster, with the search for lower states (first steps chosen on PET-MAD-S v1.6.0, corrected to them), in the DFT code (77 atoms): 460 s on 16 vCPUs (Intel Xeon)."]}